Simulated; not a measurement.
{"series": "Ordered monolayers: R = 1H,1H,2H,2H-perfluorodecyl; bare Ta(110); 3.26 molecules per nm²", "what_changes": "the head", "about": "These values are gathered from the members' own records, and the series may have further members that aren't given here. A pair of members is compared in the methods that have both. The methods disagree on it if two put it in opposite orders, each by more than any stated margin, and it's otherwise too close to tell if one is within that margin. Signs are counted likewise. A percentage is null where the mean size is within the margin. Agreement between methods doesn't show that they're right.", "quantities": [{"quantity": "the energy of the equation, per molecule, in eV", "methods_and_checks": ["Plane-wave PAW DFT in VASP 6.6.1, at 0 K with no vibrations. rev-vdW-DF2 relaxed the structures, and r²SCAN+rVV10, optB88-vdW and BEEF-vdW are single points on those. These calculations missed our marks against measured monolayers, as their changes of work function are off by 69 to 87%, mostly too negative, and their energies are unchecked. A second, harder search of 55 random layers found a packing over 0.1 eV lower for 3 of them, by up to 0.3 eV (16%). It moved their changes of work function, which depend strongly on the packing, by about 0.14 eV (12%) on average, and by up to 1.6 eV."], "members": [{"member": "R–C≡CH → RCC* + ½ H₂", "rev-vdW-DF2": -4.65, "r²SCAN+rVV10": -5.22, "optB88-vdW": -4.94, "BEEF-vdW": -4.49}, {"member": "R–NH₂ → RNH₂*", "rev-vdW-DF2": -1.69, "r²SCAN+rVV10": -1.96, "optB88-vdW": -2.14, "BEEF-vdW": -1.65}, {"member": "R–OH → RO* + ½ H₂", "rev-vdW-DF2": -2.95, "r²SCAN+rVV10": -3.34, "optB88-vdW": -3.45, "BEEF-vdW": -2.9}, {"member": "R–PO(OH)₂ → RPO₃* + H₂", "rev-vdW-DF2": -4.78, "r²SCAN+rVV10": -5.35, "optB88-vdW": -5.38, "BEEF-vdW": -4.64}, {"member": "R–PO(OH)₂ → RPO₃H* + ½ H₂", "rev-vdW-DF2": -3.52, "r²SCAN+rVV10": -4.05, "optB88-vdW": -4.11, "BEEF-vdW": -3.25}, {"member": "R–SH → RS* + ½ H₂", "rev-vdW-DF2": -3.57, "r²SCAN+rVV10": -4.08, "optB88-vdW": -3.95, "BEEF-vdW": -3.5}, {"member": "R–SO₃H → RSO₃* + ½ H₂", "rev-vdW-DF2": -3.23, "r²SCAN+rVV10": -3.66, "optB88-vdW": -3.83, "BEEF-vdW": -3.2}], "agreement": {"margin": 0.1, "all methods": {"on_each_member's_sign": {"agree": 7, "disagree": 0}, "on_each_pair's_order": {"agree": 19, "disagree": 1, "too_close_to_tell": 1}}, "r²SCAN+rVV10 against rev-vdW-DF2": {"on_each_member's_sign": {"agree": 7, "disagree": 0}, "on_each_pair's_order": {"agree": 20, "disagree": 0, "too_close_to_tell": 1}, "mean_difference": -0.467, "mean_absolute_difference_as_percent_of_the_mean_size": 13.4, "mean_absolute_difference_in_changes_between_members_as_percent_of_their_mean_size": 10.5}, "optB88-vdW against rev-vdW-DF2": {"on_each_member's_sign": {"agree": 7, "disagree": 0}, "on_each_pair's_order": {"agree": 20, "disagree": 0, "too_close_to_tell": 1}, "mean_difference": -0.487, "mean_absolute_difference_as_percent_of_the_mean_size": 14.0, "mean_absolute_difference_in_changes_between_members_as_percent_of_their_mean_size": 11.6}, "BEEF-vdW against rev-vdW-DF2": {"on_each_member's_sign": {"agree": 7, "disagree": 0}, "on_each_pair's_order": {"agree": 19, "disagree": 0, "too_close_to_tell": 2}, "mean_difference": 0.109, "mean_absolute_difference_as_percent_of_the_mean_size": 3.1, "mean_absolute_difference_in_changes_between_members_as_percent_of_their_mean_size": 8.1}}}, {"quantity": "the change of work function, in eV"}]}